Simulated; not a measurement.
{"title": "The binding of Mn–N pairs in CuAl₂", "host": {"structure": "the θ phase", "space_group": "I4/mcm (140)", "sites_in_the_supercell": 96, "its_shortest_side_Å": 12.0}, "method": "Plane-wave PAW DFT in VASP 6.6.1, at 0 K and with no zero-point energy, in one periodic supercell of the ideal crystal. The learned potential PET-MAD proposed starts, and r²SCAN relaxed them. PBEsol and RPBE are single points on those structures, scaled to each one's own volume, and might themselves prefer others. All three share r²SCAN's corrections for a denser k-mesh and for elastic images. Relaxations were at a fixed lattice, at 420 eV on a 2×2×2 shifted mesh. The pairs' began shaken, and any symmetry that they nearly ended with was then made exact. The guests' values are from final single points at 500 eV, on a 4×4×4 shifted mesh, with Gaussian smearing of 0.2 eV extrapolated to none. The denser mesh is 6×6×6 shifted, with r²SCAN's density held, so VASP warns of its stress and forces, which aren't used. The ratios of the host's axes are r²SCAN's in our DFT code, another code. The potential relaxed 33 placings of the pair, and r²SCAN 4 of those: the nearest few, and the potential's lowest. So a lower form, or a bound one further apart, can have been missed. Sites are compared without the correction for images, in the limit where the host is rich in Al, and another composition can favour another site. Alone, Mn was relaxed with spin. The pairs were relaxed with spin, from one set of starting moments. A run with spin began with a few cycles of PBEsol+U, which aren't meant to converge, so that its moments started full. No value has a U.", "definitions": "A binding energy is the total energy of the two lone guests' cells, less that of the pair's cell and the perfect one, so it's positive where they attract. It's corrected for each cell's elastic energy with its periodic images, by point dipoles in an anisotropic continuum, from r²SCAN's stresses and stiffness in all three methods. Each guest is on the site that r²SCAN found lowest for it alone, of those listed as tried, and may shift in a pair. Only the lowest place of each sort is given, and another, such as a second kind of void, can lie within 0.03 eV. The host lacks only the atoms that the guests replace. No further vacancy, antisite or third guest takes part, and nothing precipitates, though any of those may lie far lower. Spins are collinear, with no spin–orbit coupling. A relaxation volume is that by which the free crystal would swell, and a moment is that in the atom's own sphere. A guest's neighbours are the host's atoms up to 0.35 Å beyond its nearest. A lone guest's offset of under 0.1 Å from its site may only be left from a shaken start.", "lab_check": "Pairs in compounds haven't been checked against measurements.", "known_errors": "The cell's size is probably the largest error. Going from 108 to 256 atoms moved r²SCAN's binding energy of the closest pair by 0.004 eV (2%) for Al–Al in Cu and 0.005 (10%) for Cu–Cu in Al, but by 0.08 (48%) for Ti–O in Al, whose greatest fell by 0.06 (60%). So one of under about 0.1 eV may be the cell's, even where the methods agree. Relaxing at the coarser settings can leave 0.02 eV, which is 20% of a weak binding of 0.1 eV. In five cases, denser meshes moved r²SCAN's by up to 0.024 eV (at most 14% of a case's largest), and the other two methods', with the shared correction, by up to 0.04 (at most 42%). In two, a higher cutoff with harder datasets moved them by up to 0.008 eV (5%). Those tests moved a lone guest's relaxation volume by up to 1.3 Å³ (20%). A harder search with the same potential, from another seed, found no lower pair in 6 of 6 cases. All these tests were in Al or Cu, but for one of the self-consistent mesh in Mo. Halving the smearing moves a binding energy by 0.005 eV on average (5% of a weak one), and by up to 0.025. No second code has repeated these values.", "host's_volume_per_atom_Å³": {"r²SCAN": 14.35, "PBEsol": 14.46, "RPBE": 15.27}, "lone_guests_in_r²SCAN": {"Mn": {"site": "in place of Cu", "other_sites_tried_eV_above_it": {"in place of Al": 0.2}, "neighbours_Å": "2 Cu at 2.42, 8 Al at 2.56", "off_its_site_Å": 0.0, "Bader_charge": -1.84, "moment_μB": 2.79, "relaxation_volume_Å³": 2.9, "principal_elastic_dipoles_eV": [1.9, 1.9, 2.3]}, "N": {"site": "between the sites", "other_sites_tried_eV_above_it": {"between the sites, 3.0 Å from a vacancy of Al": 1.09, "between the sites, 2.8 Å from a vacancy of Cu": 0.42}, "neighbours_Å": "4 Al at 1.89", "Bader_charge": -2.41, "relaxation_volume_Å³": 6.1, "principal_elastic_dipoles_eV": [0.7, 6.4, 6.4]}}, "pairs": [{"distance_Å": 2.98, "binding_energy_eV": {"r²SCAN": -0.045, "PBEsol": -0.136, "RPBE": -0.09}, "of_which_the_corrections_eV": {"for_images": 0.006, "to_the_densest_mesh": 0.025}, "r²SCAN": {"shared_neighbours": 2, "change_in_relaxation_volume_Å³": -0.1, "host's_largest_move_Å": 0.18, "Mn": {"neighbours_Å": "2 Cu at 2.41, 4 Al at 2.55, 2 Al at 2.57, 2 Al at 2.63", "off_its_site_Å": 0.04, "Bader_charge": -1.6, "moment_μB": 2.91}, "N": {"neighbours_Å": "4 Al at 1.90", "Bader_charge": -2.38, "moment_μB": 0.03}}}, {"distance_Å": 3.87, "binding_energy_eV": {"r²SCAN": 0.028, "PBEsol": 0.055, "RPBE": 0.04}, "of_which_the_corrections_eV": {"for_images": 0.003, "to_the_densest_mesh": 0.022}, "r²SCAN": {"shared_neighbours": 1, "change_in_relaxation_volume_Å³": -0.3, "host's_largest_move_Å": 0.17, "Mn": {"neighbours_Å": "1 Cu at 2.41, 1 Cu at 2.42, 1 Al at 2.53, 2 Al at 2.55, 4 Al at 2.56, 1 Al at 2.57", "off_its_site_Å": 0.01, "Bader_charge": -1.9, "moment_μB": 2.73}, "N": {"neighbours_Å": "4 Al at 1.89", "Bader_charge": -2.41, "moment_μB": -0.01}}}, {"distance_Å": 5.69, "binding_energy_eV": {"r²SCAN": -0.02, "PBEsol": -0.014, "RPBE": -0.012}, "of_which_the_corrections_eV": {"for_images": -0.001, "to_the_densest_mesh": 0.019}, "r²SCAN": {"shared_neighbours": 0, "change_in_relaxation_volume_Å³": 0.3, "host's_largest_move_Å": 0.17, "Mn": {"neighbours_Å": "1 Cu at 2.41, 1 Cu at 2.43, 1 Al at 2.54, 3 Al at 2.55, 4 Al at 2.56", "off_its_site_Å": 0.03, "Bader_charge": -1.88, "moment_μB": 2.8}, "N": {"neighbours_Å": "1 Al at 1.88, 3 Al at 1.89", "Bader_charge": -2.41, "moment_μB": 0.0}}}], "greatest_binding_energy_of_these_eV": {"r²SCAN": 0.028, "PBEsol": 0.055, "RPBE": 0.04}, "the_methods'_agreement": {"the_closest_form": "repels in r²SCAN, PBEsol and RPBE", "each_method's_lowest_form": "attracts in r²SCAN, PBEsol and RPBE", "methods_that_prefer_another_form_than_r²SCAN's_by_over_0.02_eV": "none"}, "pairing_constant": {"about": "The number of pairs over the product of the lone guests' numbers, all three counted per host atom, in a dilute solution at equilibrium. It's summed over the listed forms that bind, each by its number of orientations, and has no vibrational or magnetic entropy, so it's good only to an order of magnitude at best. It's less sure where a lone guest rattles on its site, as F does in Cu, whose 24 orientations could as well count as one. The guests may not move fast enough to reach it.", "log10_at_100_°C": {"r²SCAN": 1.8, "PBEsol": 2.1, "RPBE": 1.9}, "log10_at_400_°C": {"r²SCAN": 1.6, "PBEsol": 1.8, "RPBE": 1.7}}, "atoms_near_r²SCAN's_lowest_pair_Å": "Mn 0.00 0.00 0.00; N 3.03 -0.01 2.41; Al 4.08 -1.07 3.56; Al 1.96 1.04 3.55; Al 4.07 1.06 1.25; Al 1.96 -1.04 1.23; Cu -0.08 0.00 2.41; Cu 0.01 -0.01 -2.42; Al -0.96 2.04 -1.20; Al 2.05 0.95 -1.19; Al -2.04 -0.96 -1.20; Al -0.96 -2.06 1.18; Al -2.06 0.98 1.16; Al 0.88 2.12 1.14; Al 0.95 -2.06 -1.21; Cu 3.00 -3.09 2.39; Cu 6.11 0.00 2.39; Cu 3.01 3.08 2.39; Al 5.14 -2.14 1.15; Al 5.15 2.13 3.65; Al 0.88 -2.14 3.66", "doubts": ["Some of these results are doubtful; see the notes after them."], "notes_on_the_results": {"doubts": ["The methods' moments differ by over 1 μB in the lone Mn, the pair at 3.87 Å and the pair at 5.69 Å. r²SCAN tends to overstate moments in metals, but any of them may also have missed its lowest state.", "At 2.98 and 3.87 Å, the correction to the densest mesh is over half the size of r²SCAN's binding energy, and a denser one could change it again. The methods share that correction, so their agreement doesn't test it."]}, "run_times": ["a reference's energy against its size, by r²SCAN in VASP, 3 runs (4 to 6 atoms): 88 to 1,612 s each on 32 vCPUs (AMD EPYC).", "a reference's energy against its size, by PBEsol in VASP (6 atoms): 805 s on 32 vCPUs (AMD EPYC).", "a reference's energy against its size, by RPBE in VASP (6 atoms): 822 s on 32 vCPUs (AMD EPYC).", "a relaxation by r²SCAN at the quick settings, in VASP, 15 runs (96 to 97 atoms): 474 to 6,862 s each on 32 vCPUs (AMD EPYC, Intel Xeon).", "the strained host, for its stiffness, by r²SCAN in VASP, 6 runs (6 atoms): 891 to 1,284 s each on 32 vCPUs (AMD EPYC).", "tests of the perfect cell for a distortion and a moment, by r²SCAN in VASP (96 atoms): 3,405 s on 32 vCPUs (Intel Xeon).", "a single point by r²SCAN at the final settings, and on a denser mesh with its density held, in VASP, 9 runs (96 to 97 atoms): 1,790 to 37,516 s each on 32 vCPUs (AMD EPYC, Intel Xeon).", "a search with the learned potential PET-MAD, 9 runs: 57 to 240 s each on 8 vCPUs (AMD EPYC, Intel Xeon).", "a single point by PBEsol at the final settings, in VASP, 6 runs (96 to 97 atoms): 481 to 9,229 s each on 32 vCPUs (AMD EPYC, Intel Xeon).", "a single point by RPBE at the final settings, in VASP, 6 runs (96 to 97 atoms): 765 to 9,193 s each on 32 vCPUs (AMD EPYC, Intel Xeon)."]}